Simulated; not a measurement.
{"formula": "BaAu6Si2", "space_group": "P4/mmm", "property": "plasma frequency and Fermi velocity", "method": {"name": "r²SCAN", "program": "The DFT code and BoltzTraP2 26.3.1", "known_error": "In our tests on 28 metals, its plasma frequencies missed the measured ones by 13% in the median and were mostly too high, most of all in the magnets Fe and FeSn, at 1.7 and 2.6 times the measured."}, "notes": ["BoltzTraP2 interpolated the bands from 288 irreducible k-points. The sums over the Fermi surface are at 300 K, without spin–orbit coupling. The plasma frequency is Drude's, unscreened. All electrons are taken to have one mean free path λ, which isn't calculated. Correlations that make electrons heavier are left out."], "structure": {"cell": {"a": 4.628, "c": 8.292}, "sites": [["Ba", "1a", 0, 0, 0], ["Au", "1b", 0, 0, 0.5], ["Au", "1d", 0.5, 0.5, 0.5], ["Au", "4i", 0, 0.5, 0.2889], ["Si", "2h", 0.5, 0.5, 0.1585]], "relaxed_in": "r²SCAN", "starting_structure": "a guess, made by putting other elements into a known structure and scaling its cell"}, "values": {"plasma_frequency_eV": 4.84, "rms_fermi_velocity_1e5_m_per_s": 8.41, "resistivity_times_mean_free_path_1e-16_ohm_m2": 18.3, "lowest_plasma_frequency_eV": 4.04, "highest_plasma_frequency_eV": 5.19, "resistivity_times_mean_free_path_along_best_axis_1e-16_ohm_m2": 16.1, "resistivity_times_mean_free_path_along_worst_axis_1e-16_ohm_m2": 25.1}, "ground_state": {"method": "r²SCAN", "program": "dft", "energy_above_hull_meV_per_atom": 93, "magnetic_order": "none"}, "notes_on_the_results": {"notes": ["The plasma frequency is 5.19 eV in the ab plane and 4.04 along c, with a root mean square of 4.84. On their own k-mesh, these sums have 0.25 states per eV and atom at the Fermi level.", "The resistivity times λ is 16.1 × 10⁻¹⁶ Ω m² in the ab plane and 25.1 along c, with a harmonic mean of 18.3."]}, "run_times": {"this_property": ["r²SCAN single point with band energies (9 atoms, 294 k-points, bands at 50 k-points): 27 s on 4 vCPUs (Intel Xeon).", "r²SCAN single point with band energies, 4 runs (9 atoms, 294 k-points): from 13 s (bands at 126 k-points) to 27 s (bands at 320 k-points) on 16 vCPUs (Intel Xeon), summing to 72 s.", "BoltzTraP2, band interpolation and Boltzmann transport, 3 runs (9 atoms, 6 bands): from 11 s (50 irreducible k-points) to 13 s (288 irreducible k-points) on 4 vCPUs (AMD EPYC), summing to 35 s.", "Together these used 23 vCPU-minutes."]}}